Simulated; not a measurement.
{"material": "amorphous Al₆₇Sc₂₄Si₉ oxide", "family": "silicate, aluminate and oxynitride glasses", "design": {"Al": 67, "Mg": 0, "Sr": 0, "La": 0, "Y": 0, "Sc": 24, "Ta": 0, "Ti": 0, "nitrogen": 0}, "nominal_atomic_percent": {"Al": 26.33, "Sc": 9.43, "Si": 3.54, "O": 60.71}, "method": "One small cell of this glass, which a learned potential quenched from the melt. r²SCAN in the DFT code relaxed the atoms without spin, in a cell whose volume the potential had set, and HSE06 was run on the result. A gap lies between a cell's highest filled and lowest empty levels at Γ, so tail and defect states count. The formation energy is from the elements' crystals and O₂ and N₂ molecules, with no correction. The quench is many orders of magnitude faster than any real melt's, and the glass has no hydrogen or pores, so a deposited film may be denser or lighter. This composition may crystallise or unmix when it is really melted.", "check_against_measurements": "None of these values has been checked against measurements.", "atoms_in_the_cell": {"Al": 21, "O": 48, "Sc": 7, "Si": 3}, "shows_crystalline_order": false, "formation_energy_ev_per_atom": -3.228, "r2scan_gap_ev": 4.396, "hse06_gap_ev": 5.49, "relaxation": {"converged": true, "steps": 8, "energy_change_ev": -0.081, "largest_force_left_ev_per_angstrom": 0.031}, "structure_from_the_learned_potential": {"cubic_cell_side_angstrom": 9.781, "positions_angstrom": {"Al": [[7.615, 5.501, 8.214], [2.956, 0.156, 4.637], [2.057, 6.024, 8.896], [1.83, 6.912, 4.496], [7.7, 2.502, 2.04], [7.802, 0.554, 4.511], [0.127, 4.201, 6.776], [0.781, 3.973, 1.202], [9.176, 7.617, 3.328], [8.851, 2.706, 9.21], [9.658, 7.084, 6.779], [5.671, 1.976, 0.392], [0.749, 1.423, 2.8], [1.748, 8.676, 8.441], [3.929, 7.727, 6.552], [5.046, 1.694, 3.516], [3.272, 0.408, 0.64], [5.257, 1.945, 6.287], [7.934, 7.931, 0.491], [5.867, 9.617, 8.404], [1.321, 8.363, 1.443]], "O": [[2.866, 7.432, 7.914], [8.467, 5.995, 3.065], [6.098, 1.656, 2.171], [5.086, 0.167, 0.163], [0.224, 8.71, 7.473], [3.714, 1.362, 5.673], [9.301, 1.357, 8.126], [7.634, 9.059, 8.779], [4.084, 0.216, 3.266], [5.707, 3.836, 0.775], [9.169, 4.318, 5.172], [8.801, 3.761, 1.172], [5.085, 7.506, 4.359], [8.739, 1.424, 3.182], [3.691, 2.232, 0.486], [1.523, 1.108, 4.326], [3.306, 4.643, 8.344], [2.723, 8.296, 5.334], [4.81, 5.76, 2.36], [6.477, 7.589, 1.406], [8.018, 6.231, 9.743], [2.601, 5.337, 4.515], [6.77, 5.581, 4.999], [0.782, 5.746, 7.521], [5.383, 8.599, 7.031], [5.94, 5.165, 8.26], [0.17, 7.12, 5.087], [9.185, 8.365, 1.635], [1.255, 7.567, 3.001], [6.268, 1.471, 4.854], [2.047, 5.131, 0.75], [1.327, 3.127, 2.662], [8.565, 4.004, 7.955], [4.809, 3.654, 6.3], [5.734, 1.527, 7.899], [4.116, 3.251, 3.512], [7.509, 1.911, 0.264], [0.872, 2.996, 9.497], [4.452, 6.084, 6.36], [7.229, 3.837, 3.207], [1.536, 3.173, 6.591], [1.488, 0.436, 1.533], [3.188, 8.452, 1.216], [1.155, 7.533, 9.643], [2.49, 0.423, 8.734], [7.98, 0.031, 6.237], [7.85, 8.614, 4.069], [7.974, 6.777, 7.033]], "Sc": [[6.712, 7.631, 5.54], [2.315, 3.174, 4.655], [4.813, 8.004, 2.376], [2.394, 2.509, 8.381], [3.861, 4.125, 1.509], [6.836, 5.406, 1.509], [4.747, 5.338, 4.377]], "Si": [[8.006, 4.881, 4.195], [4.643, 4.847, 7.407], [8.706, 9.765, 7.659]]}}, "structure_relaxed_by_dft": {"cubic_cell_side_angstrom": 9.781, "positions_angstrom": {"Al": [[7.605, 5.493, 8.228], [2.949, 0.183, 4.694], [2.074, 6.012, 8.877], [1.802, 6.923, 4.498], [7.707, 2.498, 2.021], [7.801, 0.562, 4.508], [0.109, 4.198, 6.777], [0.84, 3.967, 1.164], [9.161, 7.625, 3.301], [8.87, 2.707, 9.218], [9.637, 7.074, 6.783], [5.662, 1.971, 0.387], [0.761, 1.437, 2.782], [1.768, 8.663, 8.425], [3.957, 7.719, 6.481], [5.061, 1.683, 3.503], [3.277, 0.407, 0.63], [5.249, 1.935, 6.302], [7.897, 7.941, 0.497], [5.857, 9.624, 8.396], [1.316, 8.38, 1.437]], "O": [[2.883, 7.428, 7.876], [8.489, 5.993, 3.035], [6.115, 1.639, 2.169], [5.093, 0.146, 0.165], [0.22, 8.692, 7.484], [3.664, 1.359, 5.794], [9.334, 1.338, 8.161], [7.626, 9.065, 8.768], [4.096, 0.207, 3.341], [5.7, 3.85, 0.821], [9.161, 4.324, 5.167], [8.878, 3.68, 1.144], [5.021, 7.512, 4.443], [8.751, 1.43, 3.184], [3.713, 2.217, 0.503], [1.545, 1.148, 4.309], [3.304, 4.614, 8.317], [2.685, 8.311, 5.344], [4.808, 5.771, 2.409], [6.457, 7.602, 1.445], [7.975, 6.233, 9.764], [2.594, 5.35, 4.512], [6.784, 5.612, 4.949], [0.772, 5.743, 7.519], [5.385, 8.607, 7.02], [5.942, 5.099, 8.263], [0.141, 7.13, 5.09], [9.171, 8.377, 1.617], [1.235, 7.587, 2.999], [6.249, 1.464, 4.862], [2.085, 5.148, 0.748], [1.373, 3.133, 2.635], [8.556, 3.995, 7.959], [4.813, 3.655, 6.275], [5.732, 1.538, 7.914], [4.122, 3.23, 3.534], [7.49, 1.933, 0.244], [0.93, 3.034, 9.417], [4.484, 6.071, 6.378], [7.248, 3.847, 3.178], [1.51, 3.17, 6.563], [1.472, 0.445, 1.515], [3.189, 8.465, 1.246], [1.187, 7.533, 9.641], [2.494, 0.417, 8.73], [8.002, 0.052, 6.232], [7.817, 8.615, 4.053], [7.958, 6.76, 7.039]], "Sc": [[6.708, 7.628, 5.529], [2.295, 3.188, 4.64], [4.788, 8.024, 2.402], [2.397, 2.467, 8.3], [3.864, 4.119, 1.541], [6.782, 5.443, 1.554], [4.749, 5.318, 4.42]], "Si": [[8.019, 4.889, 4.17], [4.647, 4.827, 7.404], [8.719, 9.766, 7.668]]}}, "run_times": ["a learned potential's quench at 7 K/ps in LAMMPS, 4 melts to a run, 4 runs (400 to 402 atoms): 3,251 to 5,290 s each on 4 vCPUs (AMD EPYC, Intel Xeon).", "a learned potential's quench of 6 small cells in LAMMPS (79 atoms): 354 s on 4 vCPUs (AMD EPYC).", "r²SCAN relaxation, 6 runs (79 to 81 atoms): 24 to 52 s each on 16 vCPUs (AMD EPYC, Intel Xeon).", "r²SCAN single point, 6 runs (79 to 81 atoms): 5 to 12 s each on 16 vCPUs (AMD EPYC, Intel Xeon).", "HSE06 single point, 6 runs (79 to 81 atoms): 11 to 19 s each on 16 vCPUs (AMD EPYC, Intel Xeon)."]}